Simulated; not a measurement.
{"formula": "Sc2AsTe", "space_group": "P6_3/mmc", "property": "Bader charges", "method": {"name": "r²SCAN, with Bader's analysis of the density", "program": "our DFT code", "known_error": "In our tests on over 100 crystals, our DFT code's and VASP's mean charges of an element differed by 0.01 e in the median, and by about 0.3 e at most, in perchlorates, where our DFT code's match a calculation with all the electrons."}, "notes": ["A Bader charge is not an oxidation state: in a salt it's usually smaller, and in an alloy it also counts how the atoms share the space.", "Our own script averages the atoms' charges, and gives any maximum of the density on a bond between two like atoms of a non-metal or metalloid to those atoms.", "Electrons between the atoms, as in an electride, count as an atom's unless the density has a maximum there.", "The values leave out spin–orbit coupling."], "caution": "The crystal's structure or ground state is in some doubt; see the notes after the results.", "structure": {"cell": {"a": 3.976, "c": 13.342}, "sites": [["Sc", "4f", "1/3", "2/3", 0.6075], ["As", "2a", 0, 0, 0], ["Te", "2c", "1/3", "2/3", 0.25]], "relaxed_in": "r²SCAN", "starting_structure": "a guess, made by putting other elements into another crystal's structure, and relaxing or resizing it with learned potentials"}, "values": {"mean_charges_e": {"Sc": 1.61, "As": -1.88, "Te": -1.33}, "mean_basin_volumes_Å3": {"Sc": 11.7, "As": 31.3, "Te": 36.7}}, "ground_state": {"method": "r²SCAN", "program": "our DFT code", "energy_above_hull_meV_per_atom": 0, "magnetic_order": "none"}, "notes_on_the_results": {"notes": ["The remaining notes are on the crystal's structure and ground state.", "Learned potentials relaxed some other structures of this formula and put them higher, and DFT didn't calculate them, so one may still be lower."]}, "run_times": {"this_property": ["Our DFT code, r²SCAN single point with Bader charges (8 atoms, 588 k-points): 14 s on 4 vCPUs (AMD EPYC)."]}}